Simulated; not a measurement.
{"material": "Cmcm Ca₃VN₃(001) on P4₂/mnm MnO₂(101)", "family": "junctions of semiconductors and insulators", "design": {"substrate": "MnO2", "film": "Ca3VN3", "fit": 1}, "method": "One abrupt interface between two stoichiometric slabs in vacuum, at 0 K, with the film strained to the substrate. Indices are on the axes of each space group's standard setting. Each crystal was relaxed beforehand in r²SCAN+rVV10 in VASP. The learned potential PET-MAD ranked its faces and endings, and with D3 chose the arrangement, and but for magnetic metals and some other magnets set the film's thinning and inner displacements and each slab's far face, which DFT holds as they are. r²SCAN+rVV10 in our DFT code (PAW, 480 eV, dipole correction) relaxed up to 6 Å on each side of the interface, and the same atoms of each slab alone, for up to three pairs of endings. The values are those of the pair with the highest work of separation less the cost of its two cuts, which is the potential's less what the bare slabs gain in DFT. Band edges are those of the unstrained bulk crystals in HSE06, plus any spin–orbit shift from r²SCAN in VASP, lined up by the atoms' potentials in each slab's middle, and followed to the interface along any field there.", "check_against_measurements": {"summary": "The valence offsets were compared with published measurements on 103 pairs, whatever face was measured, and the conduction offsets on 40, many of them derived from measured gaps. They were 0.91 and 0.93 eV off (root mean square). Half of the valence offsets were within 0.38 eV, but 19 missed by over 1 eV, and the worst by 3.9 eV. Sorted afterwards, those with a face that is said to be made neutral by a partly filled plane, or with a warning of a field, did no better than predicting no change, and those with a gap of over 6 eV were about 1.2 eV off. The work and the dipole are unchecked. About a fifth of the library was added after this comparison: most of its magnets, ordered alloys and semimetals, every crystal of over 24 atoms, and those with Pr, Nd or a noble gas.", "properties": {"valence offset": {"bar": "missed, with a mean error in a change of 0.92 eV, against a bar of 0.35 and 1.76 for predicting no change", "least_change_taken_as_resolved": "0.95 eV"}, "conduction offset": {"bar": "missed, with a mean error in a change of 0.70 eV, against a bar of 0.35 and 1.42 for predicting no change", "least_change_taken_as_resolved": "0.95 eV"}}}, "warnings": ["HSE06 can miss a magnet's gap by over 1 eV. It makes those of iron(III)'s and chromium(III)'s oxides too wide, and those of manganese(II)'s compounds too narrow.", "Nothing tests how far the two crystals would react in time, or whether this interface could be grown. Other faces, endings or oxygen contents can give very different values."], "caution": "Some of these results are doubtful; see the notes after them.", "substrate": {"formula": "MnO2", "space_group": "P4_2/mnm", "lattice_lengths_A": [4.381, 4.381, 2.862], "face": "(101)", "cells_in_the_ending": 1, "outer_planes_before_relaxing": "O₂, Mn₂ at 0.7 Å, O₂ at 1.5 Å, O₂ at 2.4 Å", "on_the_relaxed_bare_face": "each element's outermost atom lies at a depth of 0.0 Å for O and 0.8 Å for Mn", "space_group_note": "The group is that without the spins. The cell was relaxed in a magnetic order of lower symmetry.", "hse06_gap_eV": 1.77, "r2scan_rvv10_gap_without_spin_orbit_coupling_eV": 0.38, "spin_orbit_coupling_included": false, "bare_ionisation_energy_eV": 7.89, "bare_electron_affinity_eV": 6.12}, "film": {"formula": "Ca3VN3", "space_group": "Cmcm", "lattice_lengths_A": [8.495, 10.317, 5.046], "face": "(001)", "cells_in_the_ending": 1, "outer_planes_before_relaxing": "Ca₃VN₃, Ca₃VN₃ at 2.5 Å", "on_the_relaxed_bare_face": "each element's outermost atom lies at a depth of 0.0 Å for V, 0.0 Å for Ca and 0.1 Å for N", "note": "The lattice lengths are the unstrained crystal's, and the bare levels the strained film's.", "hse06_gap_eV": 1.91, "r2scan_rvv10_gap_without_spin_orbit_coupling_eV": 1.05, "spin_orbit_coupling_included": false, "bare_ionisation_energy_eV": 4.14, "bare_electron_affinity_eV": 2.23}, "fit": "1 cell of Ca₃VN₃(001) on 2 of MnO₂(101), with [1-10] along [1-1-1], in 45.8 Å² and 171 atoms; the film is strained by +3.1% and +1.4% in the plane and −1.1% along its normal", "values": {"valence_offset_eV": 0.79, "conduction_offset_eV": 0.93, "work_of_separation_J_per_m2": 3.13, "shortest_distance_across_A": 1.89, "interface_dipole_eV": -2.96, "alignment": "staggered (type II), with the lower conduction edge in MnO₂ and the higher valence edge in Ca₃VN₃"}, "standard_errors": {}, "definitions": {"valence_offset_eV": "The film's valence edge less the substrate's.", "conduction_offset_eV": "The film's conduction edge less the substrate's.", "work_of_separation_J_per_m2": "The energy to part the interface into two relaxed slabs, with the film still strained.", "shortest_distance_across_A": "The shortest distance between an atom of the substrate and one of the film.", "interface_dipole_eV": "How far joining raises the film's levels against the substrate's, from where a common vacuum level puts them."}, "search": ["the learned potential PET-MAD, with D3's dispersion, relaxed 32 placings, and has a work of separation of 2.91 J/m² for this one", "MnO₂ ends, before relaxing and in one cell of its face, in O₂, Mn₂ at 0.7 Å, O₂ at 1.5 Å, O₂ at 2.4 Å", "Ca₃VN₃ ends, before relaxing and in one cell of its face, in Ca₃VN₃, Ca₃VN₃ at 2.5 Å", "the potential has no spin, and was given Ge in place of Mn"], "other_endings": [], "bonding": "shortest distance across 1.89 Å (V–O, the film's atom first); contacts within 1.17 times their covalent radii and 0.7 Å of both atoms' shortest: V–O 2.2 per nm² at 1.89 Å, Ca–O 17.4 per nm² at 2.08–2.73 Å", "magnetism": ["bulk MnO₂ is antiferromagnetic, with 2.7 µB on Mn, which came lowest from 7 collinear starts in VASP's r²SCAN before it was relaxed, by 5 meV for each magnetic atom; longer and non-collinear orders weren't tried, and the real crystal's may differ", "in our DFT code's spheres, which differ from VASP's, its magnetic atoms nearest the interface have 2.2 to 3.5 µB on Mn, against 2.2 µB on Mn at the bare face; inside the slab they have 2.4 µB on Mn", "MnO₂'s cells are counted as magnetic ones, and its slab's moments needn't cancel", "with spins started as in the bulk, the joined cell has 0.0 µB, and its parts 0.0"], "moments_of_the_structures_atoms_bohr_magnetons": [-0.03, 0.03, 2.21, -2.21, -0.1, 0.1, -0.01, 0.01, 2.4, -2.39, -0.03, 0.03, -0.06, 0.06, 2.39, -2.39, -0.05, 0.05, -0.04, 0.04, 2.4, -2.39, -0.05, 0.05, -0.05, 0.05, 2.4, -2.39, -0.05, 0.05, -0.05, 0.05, 2.4, -2.39, -0.05, 0.05, -0.05, 0.04, 2.41, -2.38, -0.05, 0.04, -0.04, 0.03, 2.34, -2.37, -0.04, 0.09, -0.03, -0.01, 3.06, -2.35, -0.04, 0.0, -0.03, 0.03, 2.21, -2.21, -0.1, 0.1, -0.01, 0.01, 2.4, -2.39, -0.03, 0.03, -0.06, 0.06, 2.39, -2.39, -0.05, 0.05, -0.04, 0.04, 2.4, -2.4, -0.05, 0.05, -0.05, 0.05, 2.4, -2.39, -0.05, 0.05, -0.05, 0.05, 2.4, -2.39, -0.05, 0.05, -0.05, 0.05, 2.37, -2.4, -0.04, 0.03, -0.05, 0.05, 2.32, -2.29, -0.07, 0.01, -0.0, 0.0, 2.22, -3.51, 0.04, -0.01, -0.0, -0.0, -0.0, -0.0, 0.0, 0.0, 0.0, 0.0, 0.0, 0.0, 0.01, -0.0, -0.0, -0.0, 0.0, 0.0, 0.0, -0.0, 0.0, 0.0, 0.0, 0.0, 0.0, 0.0, 0.0, 0.0, 0.0, 0.0, 0.0, 0.0, 0.0, -0.0, 0.0, 0.0, 0.0, -0.0, 0.0, 0.0, 0.07, -0.01, -0.0, -0.0, 0.0, 0.0, 0.0, -0.0, -0.0, 0.0, 0.0, 0.0, 0.0, 0.0, 0.47, -0.05, -0.06, -0.06, -0.0, 0.0, -0.0, -0.01, 0.02, 0.03, 0.0], "structure": {"cell_A": [[4.381, 5.233, 0.0], [-4.381, 5.233, 0.0], [0.0, 0.0, 57.6]], "symbols": "O O Mn Mn O O O O Mn Mn O O O O Mn Mn O O O O Mn Mn O O O O Mn Mn O O O O Mn Mn O O O O Mn Mn O O O O Mn Mn O O O O Mn Mn O O O O Mn Mn O O O O Mn Mn O O O O Mn Mn O O O O Mn Mn O O O O Mn Mn O O O O Mn Mn O O O O Mn Mn O O O O Mn Mn O O O O Mn Mn O O Ca Ca Ca V N N N Ca Ca Ca V N N N Ca Ca Ca V N N N Ca Ca Ca V N N N Ca Ca Ca V N N N Ca Ca Ca V N N N Ca Ca Ca V N N N Ca Ca Ca V N N N Ca Ca Ca V N N N", "substrate_atoms": 108, "positions_from_the_learned_potential_A": [[-1.44, 5.96, 7.26], [-0.75, 8.58, 7.26], [-0.32, 1.87, 8.12], [2.5, 4.49, 8.12], [1.39, 3.19, 8.79], [-3.58, 5.8, 8.79], [3.08, 4.58, 9.84], [-0.89, 7.2, 9.84], [0.04, 0.49, 10.52], [2.15, 3.1, 10.52], [1.32, 1.61, 11.27], [0.87, 4.23, 11.27], [-1.34, 8.27, 12.2], [-0.85, 5.65, 12.2], [-0.0, 4.16, 12.94], [-2.19, 6.78, 12.94], [-3.05, 5.28, 13.67], [0.86, 2.66, 13.67], [-1.33, 6.71, 14.61], [-0.86, 9.33, 14.61], [0.0, 2.6, 15.34], [2.19, 5.21, 15.34], [1.33, 3.71, 16.07], [0.86, 1.1, 16.07], [3.05, 5.15, 17.0], [-0.86, 7.76, 17.0], [0.0, 1.03, 17.73], [2.19, 3.65, 17.73], [1.33, 2.15, 18.46], [0.86, 4.76, 18.46], [-1.33, 8.81, 19.4], [-0.86, 6.2, 19.4], [-0.0, 4.7, 20.13], [-2.19, 7.31, 20.13], [-3.05, 5.81, 20.86], [0.86, 3.2, 20.86], [-1.33, 7.25, 21.8], [3.52, 4.63, 21.8], [0.0, 3.13, 22.53], [-2.19, 5.75, 22.53], [1.31, 4.28, 23.31], [0.85, 1.64, 23.26], [-1.33, 5.68, 24.26], [-0.85, 8.3, 24.21], [-0.01, 1.55, 24.88], [2.21, 4.2, 24.93], [1.33, 2.68, 25.6], [-3.48, 5.32, 25.66], [3.07, 4.12, 26.56], [-0.8, 6.78, 26.75], [-4.29, 5.29, 27.27], [2.1, 2.58, 27.23], [-3.05, 6.45, 28.16], [0.99, 3.75, 28.04], [2.94, 5.96, 7.26], [-0.75, 3.34, 7.26], [-0.32, 7.11, 8.12], [-1.88, 4.49, 8.12], [1.39, 8.42, 8.79], [0.8, 5.8, 8.79], [-1.3, 4.58, 9.84], [-0.89, 1.97, 9.84], [0.04, 5.72, 10.52], [-2.23, 3.1, 10.52], [1.32, 6.85, 11.27], [-3.51, 4.23, 11.27], [-1.34, 3.03, 12.2], [3.53, 5.65, 12.2], [-0.0, 9.39, 12.94], [2.19, 6.78, 12.94], [1.33, 5.28, 13.67], [0.86, 7.89, 13.67], [3.05, 6.71, 14.61], [-0.86, 4.1, 14.61], [0.0, 7.83, 15.34], [-2.19, 5.21, 15.34], [-3.05, 3.71, 16.07], [0.86, 6.33, 16.07], [-1.33, 5.15, 17.0], [-0.86, 2.53, 17.0], [0.0, 6.26, 17.73], [-2.19, 3.65, 17.73], [1.33, 7.38, 18.46], [-3.52, 4.76, 18.46], [-1.33, 3.58, 19.4], [3.52, 6.2, 19.4], [-0.0, 9.93, 20.13], [2.19, 7.31, 20.13], [1.33, 5.81, 20.86], [0.86, 8.43, 20.86], [-1.33, 2.02, 21.8], [-0.86, 4.63, 21.8], [-0.0, 8.36, 22.53], [2.19, 5.75, 22.53], [-3.04, 4.27, 23.29], [0.87, 6.88, 23.31], [3.04, 5.69, 24.22], [-0.86, 3.07, 24.23], [-0.0, 6.81, 24.97], [-2.19, 4.16, 24.93], [1.31, 7.96, 25.73], [0.86, 5.35, 25.81], [-1.45, 4.13, 26.76], [-0.83, 1.49, 26.61], [-0.08, 5.1, 27.43], [2.15, 7.72, 27.41], [-0.29, 5.48, 29.16], [0.26, 9.27, 28.45], [0.15, 3.02, 50.34], [-2.06, 5.86, 50.23], [1.85, 6.17, 50.26], [-0.15, 9.24, 50.3], [-0.13, 0.61, 50.21], [2.63, 3.15, 50.25], [1.51, 8.56, 50.25], [-0.17, 0.81, 47.83], [-2.54, 3.25, 47.85], [2.46, 3.09, 47.84], [-0.02, 5.11, 47.9], [-0.02, 3.28, 47.89], [1.58, 5.93, 47.86], [-1.68, 5.81, 47.85], [0.01, 3.1, 45.4], [-1.97, 5.92, 45.39], [1.79, 6.05, 45.4], [-0.09, 9.27, 45.39], [-0.09, 0.63, 45.4], [2.66, 3.25, 45.39], [1.57, 8.54, 45.39], [-0.13, 0.83, 42.9], [-2.54, 3.23, 42.9], [2.46, 3.11, 42.9], [-0.04, 5.12, 42.9], [-0.04, 3.3, 42.9], [1.59, 5.91, 42.9], [-1.7, 5.85, 42.9], [0.01, 3.1, 40.4], [-1.97, 5.92, 40.4], [1.79, 6.05, 40.4], [-0.09, 9.27, 40.4], [-0.09, 0.63, 40.4], [2.66, 3.25, 40.4], [1.57, 8.54, 40.4], [-0.13, 0.83, 37.91], [-2.54, 3.23, 37.9], [2.46, 3.11, 37.9], [-0.04, 5.12, 37.9], [-0.04, 3.3, 37.9], [1.59, 5.91, 37.91], [-1.7, 5.85, 37.91], [0.01, 3.1, 35.41], [-1.97, 5.92, 35.41], [1.79, 6.05, 35.41], [-0.09, 9.27, 35.41], [-0.09, 0.63, 35.41], [2.66, 3.25, 35.41], [1.57, 8.54, 35.41], [-0.18, 0.85, 32.85], [-2.46, 3.23, 33.04], [2.45, 3.05, 32.89], [-0.04, 5.1, 33.0], [-0.01, 3.29, 33.0], [1.54, 5.96, 32.97], [-1.68, 5.82, 32.93], [0.25, 3.08, 30.06], [-2.2, 5.82, 30.31], [1.52, 6.37, 30.45], [-0.37, 9.4, 30.21], [-0.47, 0.72, 30.56], [2.53, 3.24, 30.57], [1.06, 8.76, 30.99]], "relaxed_positions_A": [[-1.44, 5.96, 7.26], [-0.75, 8.58, 7.26], [-0.32, 1.87, 8.12], [2.5, 4.49, 8.12], [1.39, 3.19, 8.79], [-3.58, 5.8, 8.79], [3.08, 4.58, 9.84], [-0.89, 7.2, 9.84], [0.04, 0.49, 10.52], [2.15, 3.1, 10.52], [1.32, 1.61, 11.27], [0.87, 4.23, 11.27], [-1.34, 8.27, 12.2], [-0.85, 5.65, 12.2], [0.0, 4.16, 12.94], [-2.19, 6.78, 12.94], [-3.05, 5.28, 13.67], [0.86, 2.66, 13.67], [-1.33, 6.71, 14.61], [-0.86, 9.33, 14.61], [0.0, 2.6, 15.34], [2.19, 5.21, 15.34], [1.33, 3.71, 16.07], [0.86, 1.1, 16.07], [3.05, 5.15, 17.0], [-0.86, 7.76, 17.0], [0.0, 1.03, 17.73], [2.19, 3.65, 17.73], [1.33, 2.15, 18.46], [0.86, 4.76, 18.46], [-1.33, 8.81, 19.4], [-0.86, 6.2, 19.4], [0.0, 4.7, 20.13], [-2.19, 7.31, 20.13], [-3.05, 5.81, 20.86], [0.86, 3.2, 20.86], [-1.33, 7.25, 21.8], [3.52, 4.63, 21.8], [0.0, 3.13, 22.53], [-2.19, 5.75, 22.53], [1.35, 4.24, 23.27], [0.84, 1.62, 23.27], [-1.33, 5.68, 24.19], [-0.86, 8.28, 24.17], [-0.01, 1.54, 24.93], [2.23, 4.17, 24.92], [1.41, 2.62, 25.62], [-3.51, 5.3, 25.53], [3.17, 4.03, 26.57], [-0.69, 6.73, 26.74], [-4.32, 5.17, 27.34], [2.22, 2.56, 27.24], [-3.08, 6.38, 28.03], [1.06, 3.8, 27.86], [2.94, 5.96, 7.26], [-0.75, 3.34, 7.26], [-0.32, 7.11, 8.12], [-1.88, 4.49, 8.12], [1.39, 8.42, 8.79], [0.8, 5.8, 8.79], [-1.3, 4.58, 9.84], [-0.89, 1.97, 9.84], [0.04, 5.72, 10.52], [-2.23, 3.1, 10.52], [1.32, 6.85, 11.27], [-3.51, 4.23, 11.27], [-1.34, 3.03, 12.2], [3.53, 5.65, 12.2], [0.0, 9.39, 12.94], [2.19, 6.78, 12.94], [1.33, 5.28, 13.67], [0.86, 7.89, 13.67], [3.05, 6.71, 14.61], [-0.86, 4.1, 14.61], [0.0, 7.83, 15.34], [-2.19, 5.21, 15.34], [-3.05, 3.71, 16.07], [0.86, 6.33, 16.07], [-1.33, 5.15, 17.0], [-0.86, 2.53, 17.0], [0.0, 6.26, 17.73], [-2.19, 3.65, 17.73], [1.33, 7.38, 18.46], [-3.52, 4.76, 18.46], [-1.33, 3.58, 19.4], [3.52, 6.2, 19.4], [0.0, 9.93, 20.13], [2.19, 7.31, 20.13], [1.33, 5.81, 20.86], [0.86, 8.43, 20.86], [-1.33, 2.02, 21.8], [-0.86, 4.63, 21.8], [0.0, 8.36, 22.53], [2.19, 5.75, 22.53], [-3.02, 4.23, 23.21], [0.83, 6.84, 23.24], [3.02, 5.69, 24.21], [-0.83, 3.07, 24.21], [0.02, 6.8, 24.91], [-2.22, 4.19, 24.87], [1.28, 7.94, 25.53], [0.9, 5.29, 25.68], [-1.46, 4.15, 26.62], [-0.88, 1.47, 26.7], [-0.08, 5.02, 27.23], [2.0, 7.72, 27.3], [-0.48, 4.99, 29.08], [0.85, 8.83, 28.45], [0.25, 2.3, 49.9], [-1.96, 5.14, 49.79], [1.95, 5.45, 49.81], [-0.05, 8.53, 49.86], [-0.04, -0.1, 49.77], [2.72, 2.43, 49.81], [1.61, 7.85, 49.8], [-0.08, 0.09, 47.39], [-2.44, 2.53, 47.41], [2.56, 2.37, 47.4], [0.07, 4.39, 47.46], [0.08, 2.56, 47.45], [1.68, 5.21, 47.42], [-1.59, 5.09, 47.41], [0.1, 2.38, 44.95], [-1.88, 5.21, 44.95], [1.89, 5.33, 44.95], [0.01, 8.55, 44.95], [0.0, -0.09, 44.95], [2.76, 2.53, 44.95], [1.67, 7.82, 44.95], [-0.04, 0.11, 42.46], [-2.44, 2.52, 42.46], [2.55, 2.39, 42.45], [0.05, 4.41, 42.46], [0.06, 2.58, 42.46], [1.69, 5.19, 42.46], [-1.61, 5.13, 42.46], [0.1, 2.38, 39.96], [-1.88, 5.21, 39.96], [1.89, 5.33, 39.96], [0.01, 8.55, 39.96], [0.0, -0.09, 39.96], [2.76, 2.53, 39.96], [1.67, 7.82, 39.96], [-0.04, 0.11, 37.46], [-2.44, 2.52, 37.46], [2.55, 2.39, 37.46], [0.05, 4.41, 37.46], [0.06, 2.58, 37.46], [1.69, 5.19, 37.46], [-1.61, 5.13, 37.46], [0.1, 2.38, 34.97], [-1.88, 5.21, 34.97], [1.89, 5.33, 34.97], [0.01, 8.55, 34.96], [0.0, -0.09, 34.97], [2.76, 2.53, 34.96], [1.67, 7.82, 34.96], [-0.1, 0.12, 32.36], [-2.41, 2.52, 32.61], [2.61, 2.44, 32.33], [0.0, 4.42, 32.48], [0.04, 2.63, 32.55], [1.59, 5.26, 32.5], [-1.63, 5.16, 32.43], [0.07, 2.55, 29.39], [-2.36, 5.39, 29.89], [1.5, 5.47, 29.98], [-0.42, 8.89, 29.85], [-0.59, 0.22, 30.0], [2.41, 2.83, 29.89], [0.29, 8.48, 31.37]], "largest_force_eV_per_A": 0.321}, "notes_on_the_results": {"warnings": ["The slab of Ca₃VN₃ carries a field, by which its levels are put 0.29 eV higher at the interface than in its middle. The values are less sure for that.", "Alone, the slab of Ca₃VN₃ has states deep in its gap, as a face that isn't fully reconstructed does. Its bare levels, the dipole and the work may therefore be far from a real surface's, and so may the line-up where the crystals hardly bond.", "The joined cell has rearranged, moving an atom of O in MnO₂ by 2.5 Å and an atom of N in Ca₃VN₃ by 2.1 Å, and another search could end elsewhere.", "The crystals have begun to react or mix, and the values include that. These atoms have lost at least half of their shortest bonds to their own crystal, and are bonded to the other: 1 O of MnO₂ (from Mn to Ca).", "Relaxation hadn't settled in the joined cell (0.32 eV/Å)."]}, "run_times": ["structure search with the learned potential PET-MAD and D3 (171 atoms): 544 s on 16 vCPUs (AMD EPYC).", "r²SCAN+rVV10 potentials and edges of a bulk crystal in our DFT code, 2 runs (6 to 14 atoms): 5 to 7 s each on 16 vCPUs (AMD EPYC).", "HSE06 band edges of a bulk crystal in our DFT code, 2 runs (6 to 14 atoms): 10 to 12 s each on 16 vCPUs (AMD EPYC).", "r²SCAN+rVV10 relaxation of a slab in our DFT code, 3 runs (171 atoms): 3,713 to 4,217 s each on 60 vCPUs (AMD EPYC).", "r²SCAN+rVV10 single point of a slab in our DFT code (171 atoms): 1,685 s on 60 vCPUs (AMD EPYC).", "r²SCAN+rVV10 relaxation of a slab in our DFT code (108 atoms): 1,017 s on 16 vCPUs (AMD EPYC).", "r²SCAN+rVV10 single point of a slab in our DFT code (108 atoms): 232 s on 16 vCPUs (AMD EPYC).", "r²SCAN+rVV10 relaxation of a slab in our DFT code (63 atoms): 393 s on 16 vCPUs (AMD EPYC).", "r²SCAN+rVV10 single point of a slab in our DFT code (63 atoms): 144 s on 16 vCPUs (AMD EPYC)."]}